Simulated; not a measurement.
{"series": "Local modes of C_O–Mg_Hf in polar orthorhombic HfO₂, by charge", "what_changes": "the charge", "about": "These values are gathered from the members' own records, and the series may have further members that aren't given here. A pair of members is compared in the methods that have both. The methods disagree on it if two put it in opposite orders, each by more than any stated margin, and it's otherwise too close to tell if one is within that margin. Signs are counted likewise. A percentage is null where the mean size is within the margin. Agreement between methods doesn't show that they're right.", "quantities": [{"quantity": "the harmonic wavenumber of the highest local vibrational mode of the defect's light atoms and their neighbours, in cm⁻¹", "methods_and_checks": ["Plane-wave PAW DFT in VASP, by finite displacements, in cells of 64 to 224 sites. Each method relaxes the defect itself, on one fixed lattice. A mode counts as local only outside the host's phonon bands, so a defect with none may still vibrate faster than one whose mode lies in a gap between them. Another method's value is for the mode that is highest in r²SCAN, though it may not be that method's own highest. It's r²SCAN's value times their ratio, which may be from a smaller cell or fewer k-points. A small v is a vacancy. For modes of heavier atoms, r²SCAN passed a check against 45 measured lines in semiconductors, with none in an oxide. It found no mode for one. Its harmonic values of the rest were 2.0% off on average and 9% at worst, and its changes between defects in one host were 8% off, with the right sign in 269 of the 270 that were over 3%. HSE06 was about 2% off, and PBEsol and RPBE 3 to 4% too low."], "members": [{"member": "-1", "note": "In r²SCAN it lies 21% above the host's phonon bands. The light atom with the largest share is C (65%), which is nearest to O at 1.43 Å and Hf at 2.18 Å.", "r²SCAN": 953.0, "HSE06": 1010.0, "PBEsol": 1001.0, "RPBE": 946.0}, {"member": "+1", "note": "In r²SCAN it lies 37% above the host's phonon bands. The light atom with the largest share is C (69%), which is nearest to O at 1.39 Å and O at 1.42 Å.", "r²SCAN": 1079.0, "HSE06": 1133.0, "PBEsol": 1081.0, "RPBE": 1065.0}, {"member": "+2", "note": "In r²SCAN it lies 67% above the host's phonon bands. The light atom with the largest share is C (62%), which is nearest to O at 1.30 Å and O at 1.32 Å.", "r²SCAN": 1312.0, "HSE06": 1378.0, "PBEsol": 1288.0, "RPBE": 1278.0}, {"member": "+4", "note": "In r²SCAN it lies 89% above the host's phonon bands. The light atom with the largest share is C (71%), which is nearest to O at 1.27 Å and O at 1.30 Å.", "r²SCAN": 1488.0, "HSE06": 1538.0, "PBEsol": 1467.0, "RPBE": 1462.0}], "agreement": {"margin": 10.0, "all methods": {"on_each_member's_sign": {"agree": 4, "disagree": 0}, "on_each_pair's_order": {"agree": 6, "disagree": 0}}, "HSE06 against r²SCAN": {"on_each_member's_sign": {"agree": 4, "disagree": 0}, "on_each_pair's_order": {"agree": 6, "disagree": 0}, "mean_difference": 56.8, "mean_absolute_difference_as_percent_of_the_mean_size": 4.7, "mean_absolute_difference_in_changes_between_members_as_percent_of_their_mean_size": 2.8}, "PBEsol against r²SCAN": {"on_each_member's_sign": {"agree": 4, "disagree": 0}, "on_each_pair's_order": {"agree": 6, "disagree": 0}, "mean_difference": 1.25, "mean_absolute_difference_as_percent_of_the_mean_size": 2.0, "mean_absolute_difference_in_changes_between_members_as_percent_of_their_mean_size": 13.0}, "RPBE against r²SCAN": {"on_each_member's_sign": {"agree": 4, "disagree": 0}, "on_each_pair's_order": {"agree": 6, "disagree": 0}, "mean_difference": -20.2, "mean_absolute_difference_as_percent_of_the_mean_size": 1.7, "mean_absolute_difference_in_changes_between_members_as_percent_of_their_mean_size": 5.1}}}]}